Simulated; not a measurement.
{"series": "Adsorption of oxidants on α-cristobalite SiO₂(101) with 4.9 Cl per nm²", "what_changes": "the oxidant", "about": "These values are gathered from the members' own records, and the series may have further members that aren't given here. A pair of members is compared in the methods that have both. The methods disagree on it if two put it in opposite orders, each by more than any stated margin, and it's otherwise too close to tell if one is within that margin. Signs are counted likewise. A percentage is null where the mean size is within the margin. Agreement between methods doesn't show that they're right.", "quantities": [{"quantity": "adsorption energy, in eV", "methods_and_checks": ["Plane-wave PAW DFT, with one adsorbate in a periodic slab's cell. A learned potential proposed the poses, r²SCAN+rVV10 relaxed the best, and the other functionals took its lowest structure, which they relaxed again on metals and left as it was elsewhere, so another form may be lower in them. Each value is for the lowest structure found in which the adsorbate stays whole, counted from the clean slab and the free adsorbate, and is negative for binding. A member that reacted in every start, or in effect in its lowest structure, is missing. Reactions weren't searched for and no barrier was calculated, so a member with no remark on a lower product may be only metastable too. Members can also differ in their cell, as each one's coverage shows, and unlike surfaces in their slab's thickness and in how fully they're ended."], "members": [{"member": "H2O", "note": "0.6 per nm²; no bond to the surface; its class is unchecked against measurements", "r²SCAN+rVV10": -0.29, "rev-vdW-DF2": -0.2, "RPBE-D3": -0.15, "HSE06-D3": -0.21, "ωB97M-V": -0.29}, {"member": "O2", "note": "0.6 per nm²; no bond to the surface; its class is unchecked against measurements", "r²SCAN+rVV10": -0.14, "rev-vdW-DF2": -0.1, "RPBE-D3": -0.07, "HSE06-D3": -0.09, "ωB97M-V": -0.14}, {"member": "O3", "note": "0.6 per nm²; no bond to the surface; the search also met a lower product of a reaction, at -0.51 eV in r²SCAN+rVV10; its class is unchecked against measurements", "r²SCAN+rVV10": -0.29, "rev-vdW-DF2": -0.19, "RPBE-D3": -0.11, "HSE06-D3": -0.16, "ωB97M-V": -0.25}], "agreement": {"margin": 0.05, "all methods": {"on_each_member's_sign": {"agree": 3, "disagree": 0}, "on_each_pair's_order": {"agree": 1, "disagree": 0, "too_close_to_tell": 2}}, "rev-vdW-DF2 against r²SCAN+rVV10": {"on_each_member's_sign": {"agree": 3, "disagree": 0}, "on_each_pair's_order": {"agree": 2, "disagree": 0, "too_close_to_tell": 1}, "mean_difference": 0.0767, "mean_absolute_difference_as_percent_of_the_mean_size": 31.9, "mean_absolute_difference_in_changes_between_members_as_percent_of_their_mean_size": 40.0}, "RPBE-D3 against r²SCAN+rVV10": {"on_each_member's_sign": {"agree": 3, "disagree": 0}, "on_each_pair's_order": {"agree": 1, "disagree": 0, "too_close_to_tell": 2}, "mean_difference": 0.13, "mean_absolute_difference_as_percent_of_the_mean_size": 54.2, "mean_absolute_difference_in_changes_between_members_as_percent_of_their_mean_size": 73.3}, "HSE06-D3 against r²SCAN+rVV10": {"on_each_member's_sign": {"agree": 3, "disagree": 0}, "on_each_pair's_order": {"agree": 2, "disagree": 0, "too_close_to_tell": 1}, "mean_difference": 0.0867, "mean_absolute_difference_as_percent_of_the_mean_size": 36.1, "mean_absolute_difference_in_changes_between_members_as_percent_of_their_mean_size": 53.3}, "ωB97M-V against r²SCAN+rVV10": {"on_each_member's_sign": {"agree": 3, "disagree": 0}, "on_each_pair's_order": {"agree": 2, "disagree": 0, "too_close_to_tell": 1}, "mean_difference": 0.0133, "mean_absolute_difference_as_percent_of_the_mean_size": 5.6, "mean_absolute_difference_in_changes_between_members_as_percent_of_their_mean_size": 26.7}}}]}